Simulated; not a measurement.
{"series": "Wet etching by water, helped by H₃PO₄, with 3 further water molecules: Si–NHSiH₃, with NH₂ or OSiH₃ on the centre", "what_changes": "the number of OSiH₃ groups on the centre", "about": "These values are gathered from the members' own records, and the series may have further members that aren't given here. A pair of members is compared in the methods that have both. The methods disagree on it if two put it in opposite orders, each by more than any stated margin, and it's otherwise too close to tell if one is within that margin. Signs are counted likewise. A percentage is null where the mean size is within the margin. Agreement between methods doesn't show that they're right.", "quantities": [{"quantity": "the free-energy barrier at 25 °C, in kJ/mol, as the largest rise from the separate reactants, their complex or an intermediate", "methods_and_checks": ["Each cluster is a free molecule, whose name gives the bond that breaks after a dash, or as atoms 1 and 2 of its SMILES, and one step's rate isn't a film's etch rate. The functionals' values are def2-TZVPD single points by PySCF 2.15.1, in SMD water unless another continuum is named, on B3LYP-D4's structures, which a learned potential proposed, and with B3LYP-D4's vibrations. Any CCSD(T) is Psi4 1.11's DLPNO, with MP2's correction to the basis limit and ωB97M-V's solvation. The separate reactants are the cluster alone, and the etchant with its waters, each at 1 mol/L but for water, which is pure. Every method's barrier is along the path whose top is the lowest found by ωB97M-V, though it may start from a minimum beside that path, and every method's highest free energy is on that same path, which needn't be the lowest by the other methods. These calculations missed their check against measurements. ωB97M-V's barriers are 13 kJ/mol (17%) off on average for molecules in water, and order 49 of 53 clearly different pairs rightly, but its differences are about as far off as the measured ones are large. Against films' etch rates it's 27 kJ/mol (30%) off for Si, Ge and their compounds, and 44 (54%) too low for metals' oxides. It orders only 24 of 35 clear pairs of films rightly, and wrongly makes nitride faster than silica in dilute HF, and Ge slower than Si in H₂O₂.", "Water's own path also runs in such a bath, so a barrier above water's doesn't mean that this etchant slows the step."]}, {"quantity": "the path's highest free energy above the separate reactants at 25 °C, in kJ/mol", "methods_and_checks": ["Each cluster is a free molecule, whose name gives the bond that breaks after a dash, or as atoms 1 and 2 of its SMILES, and one step's rate isn't a film's etch rate. The functionals' values are def2-TZVPD single points by PySCF 2.15.1, in SMD water unless another continuum is named, on B3LYP-D4's structures, which a learned potential proposed, and with B3LYP-D4's vibrations. Any CCSD(T) is Psi4 1.11's DLPNO, with MP2's correction to the basis limit and ωB97M-V's solvation. The separate reactants are the cluster alone, and the etchant with its waters, each at 1 mol/L but for water, which is pure. Every method's barrier is along the path whose top is the lowest found by ωB97M-V, though it may start from a minimum beside that path, and every method's highest free energy is on that same path, which needn't be the lowest by the other methods. These calculations missed their check against measurements. ωB97M-V's barriers are 13 kJ/mol (17%) off on average for molecules in water, and order 49 of 53 clearly different pairs rightly, but its differences are about as far off as the measured ones are large. Against films' etch rates it's 27 kJ/mol (30%) off for Si, Ge and their compounds, and 44 (54%) too low for metals' oxides. It orders only 24 of 35 clear pairs of films rightly, and wrongly makes nitride faster than silica in dilute HF, and Ge slower than Si in H₂O₂.", "Water's own path also runs in such a bath, so a barrier above water's doesn't mean that this etchant slows the step."], "members": [{"member": "Si(NH₂)₃–NHSiH₃", "ωB97M-V": 5.1, "PBE0-D3(BJ)": 2.6, "r²SCAN-D4": 1.7, "LC-ωPBE-D3(BJ)": -1.5, "ωB97M-V in C-PCM": 17.1}, {"member": "Si(OSiH₃)(NH₂)₂–NHSiH₃", "ωB97M-V": 12.6, "PBE0-D3(BJ)": 6.1, "r²SCAN-D4": 7.2, "LC-ωPBE-D3(BJ)": 10.3, "ωB97M-V in C-PCM": 29.2}, {"member": "Si(OSiH₃)₃–NHSiH₃", "ωB97M-V": 61.8, "PBE0-D3(BJ)": 67.7, "r²SCAN-D4": 64.6, "LC-ωPBE-D3(BJ)": 58.9, "ωB97M-V in C-PCM": 67.8}], "agreement": {"margin": 4.0, "all methods": {"on_each_member's_sign": {"agree": 2, "disagree": 0, "too_close_to_tell": 1}, "on_each_pair's_order": {"agree": 2, "disagree": 0, "too_close_to_tell": 1}}, "PBE0-D3(BJ) against ωB97M-V": {"on_each_member's_sign": {"agree": 2, "disagree": 0, "too_close_to_tell": 1}, "on_each_pair's_order": {"agree": 2, "disagree": 0, "too_close_to_tell": 1}, "mean_difference": -1.03, "mean_absolute_difference_as_percent_of_the_mean_size": 18.7, "mean_absolute_difference_in_changes_between_members_as_percent_of_their_mean_size": 21.9}, "r²SCAN-D4 against ωB97M-V": {"on_each_member's_sign": {"agree": 2, "disagree": 0, "too_close_to_tell": 1}, "on_each_pair's_order": {"agree": 3, "disagree": 0}, "mean_difference": -2.0, "mean_absolute_difference_as_percent_of_the_mean_size": 14.6, "mean_absolute_difference_in_changes_between_members_as_percent_of_their_mean_size": 14.5}, "LC-ωPBE-D3(BJ) against ωB97M-V": {"on_each_member's_sign": {"agree": 2, "disagree": 0, "too_close_to_tell": 1}, "on_each_pair's_order": {"agree": 3, "disagree": 0}, "mean_difference": -3.93, "mean_absolute_difference_as_percent_of_the_mean_size": 14.8, "mean_absolute_difference_in_changes_between_members_as_percent_of_their_mean_size": 7.6}, "ωB97M-V in C-PCM against ωB97M-V": {"on_each_member's_sign": {"agree": 3, "disagree": 0}, "on_each_pair's_order": {"agree": 3, "disagree": 0}, "mean_difference": 11.5, "mean_absolute_difference_as_percent_of_the_mean_size": 43.5, "mean_absolute_difference_in_changes_between_members_as_percent_of_their_mean_size": 18.7}}}]}